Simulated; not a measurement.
{"material": "amorphous Ge₃₅Sb₇Te₅₈", "family": "chalcogenide glasses", "design": {"Ge": 35, "As": 0, "Sb": 7, "Si": 0, "Ga": 0, "chalcogens": {"Te": 100}}, "nominal_atomic_percent": {"Ge": 35, "Sb": 7, "Te": 58.0}, "method": "One small cell of this glass, which a learned potential quenched from the melt. r²SCAN-D3 in the DFT code relaxed the atoms without spin, in a cell whose volume the potential had set, and HSE06 was run on the result. A gap lies between a cell's highest filled and lowest empty levels at Γ. The gap without tail states leaves about four orbitals per hundred atoms out of each band. The formation energy is from the elements' crystals, with no correction. The quench is many orders of magnitude faster than any real melt's, and the glass has no hydrogen or pores, so a deposited film may be denser or lighter. This composition may crystallise or unmix when it is really melted. In tests r²SCAN-D3 lowered the potential's resting cells by 20 to 75 meV/atom, so the potential's structures are approximate.", "check_against_measurements": "None of these values has been checked against measurements.", "atoms_in_the_cell": {"Ge": 28, "Sb": 6, "Te": 46}, "shows_crystalline_order": false, "formation_energy_ev_per_atom": 0.026, "r2scan_gap_ev": 0.225, "r2scan_gap_without_tail_states_ev": 0.851, "hse06_gap_ev": 0.337, "hse06_gap_without_tail_states_ev": 1.121, "relaxation": {"converged": true, "steps": 21, "energy_change_ev": -2.179, "largest_force_left_ev_per_angstrom": 0.038}, "structure_from_the_learned_potential": {"cubic_cell_side_angstrom": 13.669, "positions_angstrom": {"Ge": [[9.553, 12.194, 12.931], [5.243, 12.782, 9.287], [1.681, 5.413, 13.291], [5.215, 1.196, 12.022], [2.915, 1.749, 8.088], [9.787, 3.991, 12.05], [11.421, 0.816, 10.177], [4.508, 7.644, 12.439], [4.655, 7.194, 2.632], [9.523, 12.488, 7.271], [4.463, 12.633, 4.163], [2.421, 9.121, 8.435], [4.651, 1.723, 1.669], [11.043, 8.876, 11.559], [11.724, 11.199, 2.638], [11.388, 4.498, 8.741], [10.866, 0.747, 0.334], [3.484, 2.599, 5.493], [5.906, 7.143, 9.024], [2.231, 8.806, 12.637], [10.095, 6.778, 5.991], [1.828, 5.695, 10.42], [7.692, 7.383, 5.116], [11.036, 0.857, 4.491], [7.444, 1.351, 5.233], [13.523, 4.102, 5.604], [12.675, 2.389, 8.762], [12.133, 4.987, 1.779]], "Sb": [[7.731, 10.395, 7.443], [8.522, 7.048, 9.8], [0.207, 8.092, 4.446], [1.304, 11.776, 5.595], [8.089, 8.417, 0.384], [0.388, 11.814, 11.172]], "Te": [[7.669, 9.973, 4.703], [5.456, 6.886, 6.467], [2.493, 0.705, 3.845], [12.617, 0.199, 2.277], [2.382, 11.39, 13.104], [11.292, 12.097, 9.2], [10.142, 8.847, 7.794], [0.752, 10.541, 2.999], [10.074, 3.371, 0.903], [11.306, 4.051, 4.209], [0.496, 3.451, 0.951], [4.889, 9.372, 9.977], [9.087, 1.728, 10.899], [5.118, 9.325, 0.941], [7.292, 6.33, 2.722], [12.971, 0.917, 12.293], [8.421, 9.857, 11.475], [11.899, 5.273, 11.179], [8.683, 0.538, 3.126], [5.919, 3.36, 4.621], [12.851, 6.117, 7.291], [1.321, 2.955, 9.973], [11.286, 11.928, 5.347], [2.55, 12.777, 8.747], [0.795, 7.607, 0.808], [11.177, 8.176, 3.82], [5.569, 12.806, 1.846], [9.331, 1.504, 7.083], [10.808, 7.52, 0.211], [5.361, 1.918, 9.454], [2.125, 4.687, 4.47], [0.638, 8.735, 10.509], [8.831, 10.996, 1.552], [4.544, 5.317, 10.455], [2.393, 6.48, 7.758], [6.762, 2.444, 13.669], [2.938, 1.429, 13.206], [7.677, 5.564, 12.148], [4.199, 5.416, 0.59], [3.678, 10.308, 5.1], [13.603, 9.611, 6.893], [12.012, 10.949, 13.106], [5.896, 13.211, 6.274], [8.821, 4.742, 8.089], [13.604, 1.573, 6.482], [5.949, 12.395, 11.941]]}}, "structure_relaxed_by_dft": {"cubic_cell_side_angstrom": 13.669, "positions_angstrom": {"Ge": [[9.394, 12.218, 12.984], [5.171, 12.375, 9.146], [1.834, 5.345, 13.283], [5.145, 1.042, 11.888], [2.861, 1.374, 8.082], [10.012, 4.009, 12.114], [11.472, 1.02, 10.104], [4.624, 7.802, 12.906], [4.566, 7.059, 3.047], [9.568, 12.551, 7.191], [4.358, 12.651, 3.969], [2.419, 9.126, 8.348], [4.621, 1.881, 1.517], [10.86, 8.755, 11.789], [11.484, 11.104, 2.679], [11.624, 4.624, 8.72], [10.911, 0.547, 0.364], [3.576, 2.672, 5.581], [5.993, 7.038, 9.371], [2.232, 8.781, 12.703], [10.105, 6.921, 6.18], [2.275, 5.59, 10.242], [7.713, 7.426, 5.344], [11.084, 0.98, 4.458], [7.403, 1.36, 5.068], [13.608, 4.124, 5.389], [12.887, 2.501, 8.711], [12.302, 4.848, 1.481]], "Sb": [[7.733, 10.634, 7.656], [8.635, 7.166, 10.095], [0.541, 8.372, 3.722], [1.22, 11.919, 5.759], [7.511, 8.697, 0.533], [0.243, 11.614, 11.162]], "Te": [[7.445, 9.963, 4.941], [5.602, 6.31, 6.855], [2.49, 0.8, 3.89], [12.674, 0.437, 2.306], [2.262, 11.404, 13.085], [10.853, 12.247, 9.479], [10.055, 9.004, 7.99], [0.697, 11.094, 2.895], [10.192, 3.143, 0.885], [11.433, 4.271, 4.018], [0.759, 3.361, 1.002], [4.773, 9.269, 9.937], [9.145, 2.147, 10.543], [4.494, 9.332, 1.573], [7.302, 6.612, 2.874], [12.878, 0.97, 12.266], [8.244, 9.756, 11.408], [12.085, 5.338, 11.219], [8.777, 0.501, 3.074], [5.924, 3.382, 4.402], [13.195, 6.137, 7.179], [1.538, 2.849, 9.993], [11.39, 11.924, 5.409], [2.297, 12.212, 8.88], [0.482, 7.543, 0.564], [11.415, 8.374, 3.342], [5.387, 12.897, 1.649], [9.07, 1.474, 7.148], [10.168, 7.317, 0.38], [5.348, 1.586, 9.3], [2.203, 4.596, 4.228], [0.651, 8.712, 10.447], [8.6, 11.042, 1.704], [4.9, 5.08, 10.708], [2.638, 6.399, 7.471], [6.841, 2.162, 13.465], [2.88, 1.523, 13.005], [8.039, 5.681, 12.669], [4.281, 5.49, 0.767], [3.577, 10.407, 5.157], [0.145, 9.457, 6.668], [11.802, 10.856, 13.245], [5.802, 13.254, 6.055], [9.125, 4.957, 7.788], [13.654, 1.654, 6.406], [5.856, 12.22, 11.773]]}}, "run_times": ["a learned potential's quench at 0.5 K/ps in LAMMPS, 4 melts to a run, 4 runs (400 atoms): 4,372 to 4,573 s each on 4 vCPUs (Intel Xeon).", "a learned potential's quench of 6 small cells in LAMMPS (81 atoms): 304 s on 4 vCPUs (AMD EPYC).", "r²SCAN-D3 relaxation, 6 runs (78 to 83 atoms): 127 to 529 s each on 16 vCPUs (AMD EPYC, Intel Xeon).", "r²SCAN-D3 single point, 6 runs (78 to 83 atoms): 9 to 21 s each on 16 vCPUs (AMD EPYC, Intel Xeon).", "HSE06 single point, 6 runs (78 to 83 atoms): 27 to 77 s each on 16 vCPUs (AMD EPYC, Intel Xeon)."]}